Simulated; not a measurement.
{"reaction": "BHBr2 + H2 → BH2Br + HBr", "what": "Hydrogenolysis in the gas: one H of H2 takes the place of Br on B, and that leaves with the other.", "about": "One reaction of two uncharged molecules in the gas. The first is a precursor for atomic layer or chemical vapour deposition, a fragment of one or the product of its earlier exchanges, and the other a co-reactant, etchant, by-product or radical that it may meet. Such reactions run where doses overlap, and are only analogues of those on a surface. The reaction was listed by rule, so the same pair may react faster in another way, and its molecules may never have been made. Each is taken as a monomer, though some, such as BH3 and many of Al's, dimerise. Formulas show which atoms are joined, and no multiple bonds.", "method": {"program": "PySCF 2.15.1, in Gaussian basis sets with density fitting. Elements beyond Kr have scalar-relativistic core potentials, and lighter ones no relativity.", "search": "The learned potential OrbMol-v2 searched each molecule's shapes, conformers and spins. It sought the path from random guesses with the bonds half made, and by drawing the free molecules together, and followed each saddle down on both sides. Isomers of one complex are taken to interconvert freely.", "structures": "The lowest few forms of each molecule and the lowest path's saddles were relaxed in ωB97X-D3(BJ), in def2-TZVP with def2-SVP on C and H. So were that path's intermediates, and the reactants' complex and the deepest one where the potential binds them by over 34 kJ/mol, in one whole spin. That functional also gave the harmonic vibrations (by finite differences), the dipoles, the Mayer bond orders and the Hirshfeld charges, whose free atoms are spherical, spin-restricted Hartree–Fock ones.", "energies": "Single points on those structures in def2-TZVPD, with no counterpoise correction. ωB97M-V is the main method, and each molecule has the spin that is lowest in it. Open shells are unrestricted, and so is a singlet saddle, pair's complex or molecule with a partly filled d shell, where ωB97X-D3(BJ) finds that lower. Those states were tested for stability only in that functional, from which the others start. The d⁰ molecules of Cr, Ru and Os were tested too, unless a doubt says otherwise, but are taken as open shells only where all four functionals prefer that by 8 kJ/mol or more, since exact exchange favours it. Other singlet molecules are restricted and untested. r²SCAN has no exact exchange, and usually puts barriers too low. Spin–orbit coupling is left out, but for the levels of free O, OH and halogen atoms, which are from separate first-order PBE0 runs in our DFT code.", "CCSD(T)": "On restricted Hartree–Fock orbitals with a frozen core, in def2-TZVPP, plus MP2's change on going to def2-QZVPP. It isn't extrapolated to a complete basis. Transition metals' outer s and p shells, and the d shells of Ga to Br and In to I, are correlated in these valence bases with no counterpoise correction, which overbinds their saddles and complexes (by up to 26 kJ/mol, or 39%, in a few tests in MP2).", "thermal_terms": "Ideal gases at 1 bar, of rigid rotors with unscaled harmonic vibrations, each in one conformer. The entropy of modes under about 100 cm⁻¹ is damped by Grimme's formula. All the methods share these terms.", "rates": "Transition-state theory from the free reactants over each saddle, with Eckart's tunnelling. That is in series with their meeting, as hard spheres 5 Å across, and with the products' parting, by detailed balance with such a meeting (or for a single product, with its falling apart at kT/h). They're forward rates, in the limit of high pressure, with any complex in a steady state. An error of 10 kJ/mol changes one eightfold at 300 °C. The shared entropies' error can be tenfold too, and isn't in the spread."}, "known_errors": ["Against measurements on small molecules, ωB97M-V missed three of our five marks. Its reaction enthalpies are off by 7 kJ/mol on average (8%) in 27 cases with no transition metal, which passed, and by 20 (24%) in 14 with one, which missed. Its 16 rates of abstraction are off threefold on average, which passed. Its 12 other rates are off twentyfold, and their changes between like cases by 106%, which missed. The worst are its only two of transition metals: Ti(NMe2)4 with NH3 is ten million times too slow, for no known reason, and Fe(CO)4 with H2, which changes spin, 20,000 times too fast. Its 20 activation energies are off by 7 kJ/mol (42%), which missed. In that order CCSD(T), which lacks that Ti case, is off by 6%, 16%, elevenfold, eightfold and 21%. Four more cases have no calculated rate. Nearly all the rates are of silanes and germanes, and none is of Mo, W, Ru, Rh or Ir, nor of an exchange between centres, a silylation, an addition to an oxo or a transfer of O.", "In 47 random cases with a rate, most of them small, a separate search from other random starts gave one over ten times higher in 1 (2%), by 300,000 times, and over ten times lower in 2.", "DFT refines only the potential's lowest saddle for a stage, unless that fails. "], "molecules": {"BHBr2": {"spin": "singlet", "reacting_bonds": ["B–Br 1.89 Å, order 1.34"], "charges_e": ["B +0.12"], "dipole_D": 0.44, "symmetry_number": 2}, "H2": {"spin": "singlet", "reacting_bonds": ["H–H 0.76 Å, order 1.00"], "dipole_D": 0.0, "symmetry_number": 2}, "BH2Br": {"spin": "singlet", "reacting_bonds": ["B–H 1.19 Å, order 0.98"], "charges_e": ["B +0.15"], "dipole_D": 0.66, "symmetry_number": 2}, "HBr": {"spin": "singlet", "reacting_bonds": ["H–Br 1.42 Å, order 0.99"], "dipole_D": 0.95, "symmetry_number": 1}}, "reaction_enthalpy_at_298_K_kJ_mol": {"ωB97M-V": 63.6, "PW6B95-D3(BJ)": 67.9, "PBE0-D3(BJ)": 67.4, "r²SCAN-D4": 73.0, "CCSD(T)": 65.3, "range": "9.4 kJ/mol, 14% of their mean size", "signs": "agree"}, "of_which_zero_point_kJ_mol": 7.4, "reaction_entropy_at_298_K_J_mol_K": 22.8, "ωB97M-V_reaction_free_energy_at_1_bar_kJ_mol": {"100 °C": 55.2, "200 °C": 53.2, "300 °C": 51.5, "400 °C": 49.9}, "paths": [{"whole_spin": "singlet", "tries": 192, "path": "The lowest found. A lower one may exist.", "stages": [{"saddle_between": "the reactants' complex and the products' complex, by descents in DFT", "imaginary_mode_cm-1": "808i", "enthalpy_over_the_free_reactants_at_298_K_kJ_mol": {"ωB97M-V": 118.9, "PW6B95-D3(BJ)": 113.6, "PBE0-D3(BJ)": 99.2, "r²SCAN-D4": 103.5, "CCSD(T)": 124.9, "range": "25.7 kJ/mol, 23% of their mean size", "signs": "agree"}, "of_which_zero_point_kJ_mol": 13.0, "entropy_at_298_K_J_mol_K": -109.7, "parting": ["B–Br 2.28 Å, order 0.66", "H–H 1.15 Å, order 0.26"], "forming": ["B–H 1.26 Å, order 0.66", "H–Br 1.63 Å, order 0.51"], "other_bonds_between_the_two": ["B–H 1.47 Å, order 0.20"], "charge_on_the_first_reactants_atoms_e": -0.12, "structure_Å": "Br 0.00 0.00 0.00; B 1.63 0.74 -0.70; H 2.68 0.61 -0.15; Br 1.44 3.01 -0.86; H 1.58 1.69 -1.81; H 1.72 0.56 -1.94"}]}], "rates": {"°C": [100, 200, 300, 400], "log10_rate_constant_cm3_per_molecule_and_s": {"ωB97M-V": [-28.6, -25.0, -22.7, -21.0], "PW6B95-D3(BJ)": [-27.9, -24.5, -22.2, -20.6], "PBE0-D3(BJ)": [-25.9, -22.9, -20.9, -19.5], "r²SCAN-D4": [-26.5, -23.3, -21.3, -19.8], "CCSD(T)": [-29.5, -25.7, -23.2, -21.5], "range": [3.6, 2.8, 2.3, 2.0]}, "ωB97M-V_log10_chance_per_collision": [-19.8, -16.3, -14.0, -12.4], "ωB97M-V_limited_at_300_°C_by": "a saddle", "ωB97M-V_tunnelling_factor_at_the_highest_saddle": [1.6, 1.3, 1.2, 1.1]}, "run_times": ["search over shapes, conformers and spins, with the learned potential OrbMol-v2, 4 runs (2 to 4 atoms): 12 to 14 s each on 4 vCPUs (AMD EPYC, Intel Xeon).", "ωB97X-D3(BJ) relaxations and vibrations, and single points in four functionals, in PySCF, 4 runs (2 to 4 atoms): 8 to 90 s each on 4 vCPUs (AMD EPYC).", "search for a reaction's path, with the learned potential OrbMol-v2, 2 runs (6 atoms): 122 to 177 s each on 16 vCPUs (AMD EPYC).", "ωB97X-D3(BJ) saddle search and vibrations, and single points in four functionals, in PySCF (6 atoms): 887 s on 4 vCPUs (Intel Xeon).", "CCSD(T) in a triple-zeta basis, and MP2 in that and a quadruple-zeta one, in PySCF, 2 runs (4 to 6 atoms): 49 to 87 s each on 8 vCPUs (AMD EPYC).", "CCSD(T) in a triple-zeta basis, and MP2 in that and a quadruple-zeta one, in PySCF, 3 runs (2 to 4 atoms): 4 to 48 s each on 4 vCPUs (AMD EPYC)."]}